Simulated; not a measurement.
{"film": "amorphous In–Ga–Zn oxide (In:Ga:Zn = 1:2:1)", "defect": "an oxygen vacancy", "series": "Oxygen vacancies in amorphous In–Ga–Zn oxide (In:Ga:Zn = 1:2:1), from site to site", "method": "Plane-wave PAW DFT in our DFT code, at the one k-point (¼, ¼, ¼) and at the film's own fixed lattice. r²SCAN found the structures, with the middle of a smooth cutoff at 330 eV in the searches and then at 540 eV. HSE06, DD-PBE0 and HISS are single points at those structures, at 510 eV. DD-PBE0 has 1/ε∞ = 0.287 of exact exchange, by the film's calculated ε∞, and HISS is a double range-separated hybrid. An even number of electrons was relaxed without spin, and then tested for a lower magnetic state in r²SCAN, but in the hybrids only at saddles with a narrow gap. \"HSE06, relaxed\" is no single point, but has each structure converged again in HSE06. At each charge DFT relaxed starting structures about the site, and for a full shell that stayed there a learned potential proposed more. The lowest form at the site was taken, which needn't be the lowest in the cell. Where hops were searched, it then settled, step by step, into any lower minimum that it reaches with its electrons kept, either over less than 0.2 eV or, if that minimum is no hop away, by a way no higher than its lowest hop. Values are for the settled form unless they say otherwise. A vacancy lies at that O site of the perfect film which is left over when all O are matched to those by the least movement, so it can move while trapped electrons stay on some of the same metals. An ionised one often settles at another site, and its main level then includes that move. Annealing, which wasn't done, would let an ionised one find lower sites and the glass close up further about it, and so raise its levels. A hop moves an O or H by over 1.5 Å to another site, or changes what an H is bonded to. It keeps any trapped electrons at every minimum and saddle on its way, and in r²SCAN has a barrier back of at least 0.15 eV. Its barrier is r²SCAN's highest saddle over the start, with no zero-point energy or correction for images. Where it has several, those within 0.1 eV of that one were tested too, and some lower ones, as where its prefactor is large. Its rate adds the waiting time over any of them that lengthens the wait by a quarter or more in some method. An untested one may still be the slowest. A rate is along that one way, and counts no time in any minimum but the start. A hop's end may fall further. A single hop may be undone, so these aren't the activation energies of diffusion. Climbing-image nudged elastic bands (NEBs) ran towards the likeliest neighbouring minima. A saddle was sought at each hump, and any that converged was relaxed down both sides, until saddles, or NEBs with no hump, joined the two ends, or a few rounds had run. The lowest hops found are given, with each sort of end in turn. Rates are from harmonic transition-state theory with quantum modes and no thermal expansion, times Skodje and Truhlar's tunnelling factor for a parabolic barrier. A prefactor is one saddle's rate divided by exp(−barrier/kT), so it includes the zero-point energy, which the barrier leaves out. Every method's rate has r²SCAN's prefactor, in which any other mode within 15 cm⁻¹ of zero counts as 15. The modes are the whole cell's, at the lower cutoff. Structures and charges are r²SCAN's. In, Ga and Zn count as bonded to O within 2.65, 2.35 and 2.5 Å, and to H within 2.45, 2.2 and 2.25. A bond to O is broken or made if it passes that by 0.15 Å on both sides. Coordinates are in Å from the O, the vacant site, the H or the middle of two H.", "film's_making": "The film is modelled by 8 cubic, periodic and stoichiometric cells of 171 atoms, with no surface and no hydrogen of their own. A learned potential cooled each from a melt, at 10 K/ps from 1,900 to 700 K, at no pressure. r²SCAN relaxed the cells to zero pressure, though a cube keeps a shear stress of about 1 GPa, and aged them: it put a vacancy (neutral, and +2) or a proton at each O, or a hydride beside each metal atom, relaxed, undid that and relaxed again, and kept any form that was over 0.04 eV lower with no O–O or metal–metal bond. A wider search can still find lower ones. A sputtered or ALD film isn't made so, and its structure may differ.", "known_errors": "At 34 sites r²SCAN's search was repeated with twice the effort and another seed. Of their 50 lowest barriers, 37 stayed within 0.05 eV. The rest moved by a median of 24%, and three several-fold, mostly as the defect began in another form. At the full cutoff and with opposite finite differences, 12 hops' r²SCAN prefactors moved by 0.08 of a decade (root mean square; 20%), but the harmonic approximation itself wasn't tested. Converged again in cells eight times as large, in r²SCAN at the lower cutoff, 61 barriers moved by 0.10 eV (root mean square; 12% of their mean), and most where the defect rearranges the film widely. Nine more had saddles whose filled level lay over r²SCAN's conduction edge or within 0.3 eV of it, and at least four of those ionised. Even with their electrons kept at the defect, the nine fell by 25% on average (17% in HSE06 at those structures), and two by over 75%. At the same structures, 31 r²SCAN barriers differed in VASP by 0.05 eV (root mean square; 6%). Against the RPA at the same structures, 36 barriers of defects with H were on average 12% lower in r²SCAN, and 7 to 8% in HSE06 and DD-PBE0, while HISS's scattered by 12%. For 24 of bare vacancies, the root mean square difference was 5% in HSE06 and DD-PBE0, 10% in r²SCAN and 14% in HISS. ", "lab_check": "We found no measured barrier or rate that is known to be this defect's, so these values are unchecked. Models of films' anneals and transistors' drift that were built on like calculations have missed their tests against measurements.", "cell": {"atoms": "In18 Ga36 Zn18 O99", "side_Å": 13.02, "film's_density_g/cm³": 5.66}, "site": "cell 6, site 110 (InGaZn), an O that was chosen at random, apart from its cell's others", "charges": [{"charge": "+2", "start": {"vacant_O_site_in_the_perfect_film,_which_isn't_the_chosen_one": {"its_metals_(and_how_many_O_each_has)": "Ga at 1.83 Å (4 O), Zn at 1.90 Å (4 O), In at 2.13 Å (5 O)", "Bader_charge_e": -1.32, "electron's_potential_energy_over_the_mean_at_O_eV": 0.3}}, "search": "20 relaxations at neighbouring places, 76 NEBs and 73 saddles", "hops": [{"hop": "the vacancy moves", "saddles_on_the_way": 2, "at_the_highest": "a rearrangement on the way", "film's_change": {"furthest_move": "O by 2.22 Å", "move_over_0.5_Å": "4 O, 2 Zn and 1 In", "bonds_broken": "4 In–O, 3 Ga–O and 3 Zn–O", "bonds_made": "2 In–O and 4 Zn–O"}, "saddle": {"its_unstable_mode_moves_most": "In", "moving_O's_metals": "Ga at 1.79 Å (4 O), In at 2.01 Å (5 O)", "atoms_within_3.5_Å_of_the_moving_O_xyz": "O 0.00 0.00 0.00; Ga -0.29 -1.47 -0.99; In 1.30 1.51 -0.29; O -0.96 -0.64 -2.52; O 1.32 -1.30 2.19; O 0.05 2.30 -1.85; Ga -2.72 -1.04 0.62; O -1.88 -2.29 -0.40; Zn 2.17 -2.05 0.62; O 0.80 -2.93 -0.57; O -1.87 -0.98 2.25; O -3.02 0.71 -0.25; In -1.75 1.38 -2.19; Zn -0.36 -2.13 2.60; O 2.80 1.37 1.33", "imaginary_wavenumber_cm⁻¹": 58}, "end": {"metals_about_the_emptied_site": "In3Zn"}, "end_over_the_start_eV": {"r²SCAN": 0.75, "HSE06": 0.65, "DD-PBE0": 0.62, "HISS": 0.45, "HSE06, relaxed": 0.65}, "barrier_eV": {"r²SCAN": 0.99, "HSE06": 0.99, "DD-PBE0": 0.99, "HISS": 0.91, "HSE06, relaxed": 1.0}, "barrier's_range_across_methods": {"eV": 0.09, "percent_of_their_mean": 9}, "zero-point_change_eV": 0.02, "other_saddles_that_slow_it": [{"over_r²SCAN's_highest_eV": {"r²SCAN": -0.12, "HSE06": -0.15, "DD-PBE0": -0.15, "HISS": -0.1}, "imaginary_wavenumber_cm⁻¹": 49, "zero-point_change_eV": 0.02, "prefactor_THz": {"100 °C": 0.6, "250 °C": 0.66, "400 °C": 0.68}}], "rates": {"100 °C": {"prefactor_THz": 0.88, "log10_of_the_rate_per_second": {"r²SCAN": -1.4, "HSE06": -1.4, "DD-PBE0": -1.4, "HISS": -0.4, "HSE06, relaxed": -1.5}, "range_in_decades": 1.1}, "250 °C": {"prefactor_THz": 1.0, "log10_of_the_rate_per_second": {"r²SCAN": 2.4, "HSE06": 2.5, "DD-PBE0": 2.5, "HISS": 3.2, "HSE06, relaxed": 2.4}, "range_in_decades": 0.8}, "400 °C": {"prefactor_THz": 1.1, "log10_of_the_rate_per_second": {"r²SCAN": 4.6, "HSE06": 4.6, "DD-PBE0": 4.6, "HISS": 5.1, "HSE06, relaxed": 4.5}, "range_in_decades": 0.6}}, "notes": ["Its rates count the other saddle given too, while the barrier and the prefactor beside them are those of r²SCAN's highest alone. A height over it is from single points at both saddles, as the search left them, with spin tested only at a narrow gap. Relaxed HSE06 takes HSE06's."]}, {"hop": "the vacancy moves", "saddles_on_the_way": 5, "at_the_highest": "a rearrangement on the way", "film's_change": {"furthest_move": "O by 2.23 Å", "move_over_0.5_Å": "23 O, 7 Ga, 7 Zn and 4 In", "bonds_broken": "6 In–O, 7 Ga–O and 4 Zn–O", "bonds_made": "8 In–O, 2 Ga–O and 5 Zn–O"}, "saddle": {"its_unstable_mode_moves_most": "O", "moving_O's_metals": "Ga at 1.84 Å (4 O), Ga at 2.19 Å (4 O), In at 2.20 Å (5 O)", "atoms_within_3.5_Å_of_the_moving_O_xyz": "O 0.00 0.00 0.00; Ga 0.17 0.13 1.83; Ga -0.46 -1.05 -1.86; In 1.88 0.71 -0.89; O -1.79 0.15 -1.92; O 1.31 -0.96 -2.21; O 1.97 0.63 1.94; In -2.55 1.32 -0.18; O -0.23 -1.59 2.46; O 1.21 1.97 -2.34; O -3.09 -0.27 1.12; O -0.37 1.38 3.07; O 3.32 -0.72 -0.17", "imaginary_wavenumber_cm⁻¹": 67}, "end": {"metals_about_the_emptied_site": "In2Ga"}, "end_over_the_start_eV": {"r²SCAN": 1.39, "HSE06": 1.53, "DD-PBE0": 1.56, "HISS": 1.58, "HSE06, relaxed": 1.53}, "barrier_eV": {"r²SCAN": 1.57, "HSE06": 1.74, "DD-PBE0": 1.77, "HISS": 1.82, "HSE06, relaxed": 1.74}, "barrier's_range_across_methods": {"eV": 0.24, "percent_of_their_mean": 14}, "zero-point_change_eV": -0.05, "other_saddles_that_slow_it": [{"over_r²SCAN's_highest_eV": {"r²SCAN": -0.04, "HSE06": -0.01, "DD-PBE0": 0.0, "HISS": 0.05}, "imaginary_wavenumber_cm⁻¹": 59, "zero-point_change_eV": -0.09, "prefactor_THz": {"100 °C": 170.0, "250 °C": 120.0, "400 °C": 100.0}}], "rates": {"100 °C": {"prefactor_THz": 8.9, "log10_of_the_rate_per_second": {"r²SCAN": -8.3, "HSE06": -10.5, "DD-PBE0": -10.9, "HISS": -11.7, "HSE06, relaxed": -10.6}, "range_in_decades": 3.4}, "250 °C": {"prefactor_THz": 7.2, "log10_of_the_rate_per_second": {"r²SCAN": -2.3, "HSE06": -3.9, "DD-PBE0": -4.2, "HISS": -4.7, "HSE06, relaxed": -4.0}, "range_in_decades": 2.4}, "400 °C": {"prefactor_THz": 6.5, "log10_of_the_rate_per_second": {"r²SCAN": 1.0, "HSE06": -0.2, "DD-PBE0": -0.4, "HISS": -0.8, "HSE06, relaxed": -0.3}, "range_in_decades": 1.9}}, "notes": ["Its rates count the other saddle given too, while the barrier and the prefactor beside them are those of r²SCAN's highest alone. A height over it is from single points at both saddles, as the search left them, with spin tested only at a narrow gap. Relaxed HSE06 takes HSE06's."]}, {"hop": "the vacancy moves", "saddles_on_the_way": 5, "at_the_highest": "a rearrangement on the way", "film's_change": {"furthest_move": "O by 2.23 Å", "move_over_0.5_Å": "12 O, 3 Zn, 3 In and 4 Ga", "bonds_broken": "5 In–O, 4 Ga–O and 6 Zn–O", "bonds_made": "4 In–O, 2 Ga–O and 5 Zn–O"}, "saddle": {"its_unstable_mode_moves_most": "O", "moving_O's_metals": "Zn at 1.87 Å (3 O), Zn at 1.91 Å (4 O)", "atoms_within_3.5_Å_of_the_moving_O_xyz": "O 0.00 0.00 0.00; Zn 1.82 0.24 0.36; Zn -1.60 0.99 -0.29; Ga 0.22 -2.55 0.55; O 1.38 -2.16 -0.86; O 0.50 -1.63 2.11; Ga 0.49 -1.43 -2.31; In -0.05 0.28 2.93; O -1.49 2.50 0.94; O 1.72 1.22 2.29; O -1.65 -2.65 0.15; O 0.47 0.16 -3.31; O -2.49 1.04 -2.01; O -1.31 -1.82 -2.55; O -3.44 -0.11 0.57", "imaginary_wavenumber_cm⁻¹": 160}, "end": {"metals_about_the_emptied_site": "InGaZn"}, "end_over_the_start_eV": {"r²SCAN": 0.82, "HSE06": 0.87, "DD-PBE0": 0.91, "HISS": 0.95, "HSE06, relaxed": 0.88}, "barrier_eV": {"r²SCAN": 1.87, "HSE06": 1.98, "DD-PBE0": 2.05, "HISS": 2.16, "HSE06, relaxed": 1.98}, "barrier's_range_across_methods": {"eV": 0.29, "percent_of_their_mean": 14}, "zero-point_change_eV": -0.07, "rates": {"100 °C": {"prefactor_THz": 74.0, "log10_of_the_rate_per_second": {"r²SCAN": -11.4, "HSE06": -12.9, "DD-PBE0": -13.8, "HISS": -15.3, "HSE06, relaxed": -12.8}, "range_in_decades": 3.9}, "250 °C": {"prefactor_THz": 57.0, "log10_of_the_rate_per_second": {"r²SCAN": -4.3, "HSE06": -5.3, "DD-PBE0": -6.0, "HISS": -7.1, "HSE06, relaxed": -5.3}, "range_in_decades": 2.8}, "400 °C": {"prefactor_THz": 51.0, "log10_of_the_rate_per_second": {"r²SCAN": -0.3, "HSE06": -1.1, "DD-PBE0": -1.6, "HISS": -2.5, "HSE06, relaxed": -1.1}, "range_in_decades": 2.2}}}], "notes": ["The search ended while the defect was still finding lower forms, so few of this one's hops were tried."]}, {"charge": "0", "start": {"vacant_O_site_in_the_perfect_film": {"its_metals_(and_how_many_O_each_has)": "Ga at 1.81 Å (4 O), Zn at 2.01 Å (4 O), In at 2.06 Å (5 O)", "Bader_charge_e": -1.3, "electron's_potential_energy_over_the_mean_at_O_eV": -0.12}, "trapped_electrons": {"in_a_bond_whose_level_is_mixed_with_r²SCAN's_highest_valence_state,_or_lies_under_it": "In with 3 O (and gains 0.72 e), Ga with 3 O (and gains 0.53 e)", "closest_of_those_metals": "In–Ga at 2.64 Å, against 3.62 in the perfect film"}}, "search": "12 relaxations at neighbouring places, 34 NEBs and 41 saddles", "ionising": "It can give electrons to the conduction band. In r²SCAN the lowest such way found has its top 0.86 eV over the start. That is only an upper bound, and has no rate, since the band lies well over its true edge at this k-point. That way is lower than any hop that was found at this charge, so in r²SCAN it would probably ionise first.", "hops": [{"hop": "the vacancy moves", "saddles_on_the_way": 4, "film's_change": {"furthest_move": "O by 2.89 Å", "move_over_0.5_Å": "4 O, 1 Zn, 3 In and 1 Ga", "bonds_broken": "3 In–O, 2 Ga–O and 3 Zn–O", "bonds_made": "7 In–O, 1 Ga–O and 1 Zn–O"}, "saddle": {"its_unstable_mode_moves_most": "O", "moving_O's_metals": "Ga at 1.86 Å (4 O), Zn at 2.01 Å (4 O), In at 2.27 Å (5 O)", "atoms_within_3.5_Å_of_the_moving_O_xyz": "O 0.00 0.00 0.00; Ga 0.10 -1.84 0.29; Zn 1.43 0.97 -1.02; In -1.76 1.05 0.96; Ga -1.85 -0.67 -1.53; O -1.47 -2.25 -0.57; O 1.68 2.47 0.37; O 0.67 1.00 -2.78; O -0.51 1.45 2.65; In 2.45 0.85 1.72; O 0.01 -2.35 2.04; O 1.48 -2.71 -0.63; O -2.40 -0.51 2.27", "imaginary_wavenumber_cm⁻¹": 258}, "end": {"trapped_electrons": {"of_the_highest_filled_level": "In with 4 O has 20% (and gains 0.58 e), Ga with 3 O has 19% (and gains 0.59 e)", "closest_of_those_metals": "In–Ga at 2.71 Å, against 3.39 in the perfect film"}, "metals_about_the_emptied_site": "InGaZn"}, "end_over_the_start_eV": {"r²SCAN": -0.35, "HSE06": -0.1, "DD-PBE0": -0.05, "HISS": 0.03, "HSE06, relaxed": -0.11}, "barrier_eV": {"r²SCAN": 0.99, "HSE06": 1.4, "DD-PBE0": 1.52, "HISS": 1.76, "HSE06, relaxed": 1.36}, "barrier's_range_across_methods": {"eV": 0.77, "percent_of_their_mean": 55}, "zero-point_change_eV": -0.1, "rates": {"100 °C": {"prefactor_THz": 1100.0, "log10_of_the_rate_per_second": {"r²SCAN": 1.6, "HSE06": -3.8, "DD-PBE0": -5.5, "HISS": -8.8, "HSE06, relaxed": -3.4}, "range_in_decades": 10.4}, "250 °C": {"prefactor_THz": 760.0, "log10_of_the_rate_per_second": {"r²SCAN": 5.3, "HSE06": 1.4, "DD-PBE0": 0.2, "HISS": -2.1, "HSE06, relaxed": 1.7}, "range_in_decades": 7.4}, "400 °C": {"prefactor_THz": 650.0, "log10_of_the_rate_per_second": {"r²SCAN": 7.4, "HSE06": 4.4, "DD-PBE0": 3.4, "HISS": 1.6, "HSE06, relaxed": 4.6}, "range_in_decades": 5.8}}, "notes": ["At the saddle, in r²SCAN, HSE06, DD-PBE0, HISS and relaxed HSE06, two electrons are unpaired, though the structure was found without spin."]}]}], "note_on_the_runs": "A run of rough relaxations has up to four, with the time of all and the steps of the longest.", "run_times": ["rough r²SCAN relaxations of a search, in our DFT code, 6 runs (170 atoms): 214 to 415 s each on 8 vCPUs (AMD EPYC, Intel Xeon).", "rough r²SCAN bands, with their saddles and descents, in our DFT code, 110 runs (170 atoms): 66 to 4,115 s each on 8 vCPUs (AMD EPYC, Intel Xeon).", "rough r²SCAN relaxations of a search, in our DFT code, 3 runs (170 atoms): 772 to 1,420 s each on 4 vCPUs (AMD EPYC, Intel Xeon).", "r²SCAN saddle search and single point, in our DFT code, 5 runs (170 atoms): 160 to 904 s each on 8 vCPUs (AMD EPYC, Intel Xeon).", "single points in HSE06, DD-PBE0, HISS, with the search for lower states, in our DFT code, 6 runs (170 atoms): 41 to 47 s each on one H100.", "HSE06 saddle search and single point, in our DFT code, 3 runs (170 atoms): 29 to 44 s each on one H100.", "r²SCAN relaxation and single point, in our DFT code, 4 runs (170 atoms): 242 to 358 s each on 8 vCPUs (AMD EPYC, Intel Xeon).", "HSE06 relaxation and single point, in our DFT code, 3 runs (170 atoms): 24 to 27 s each on one H100.", "the whole cell's rough r²SCAN force constants, by finite differences, in our DFT code, 6 runs (170 atoms): 191 to 220 s each on one H100.", "single points in HSE06, DD-PBE0, HISS, with the search for lower states, in our DFT code, 2 runs (170 atoms): 69 to 168 s each on one H200.", "HSE06 saddle search and single point, in our DFT code (170 atoms): 102 s on one H200.", "HSE06 relaxation and single point, in our DFT code (170 atoms): 29 s on one H200.", "the whole cell's rough r²SCAN force constants, by finite differences, in our DFT code, 2 runs (170 atoms): 169 to 207 s each on one H200.", "single points in r²SCAN, HSE06, DD-PBE0, HISS, with the search for lower states, in our DFT code, 4 runs (170 atoms): 40 to 51 s each on one H100."]}